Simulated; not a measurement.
{"film": "amorphous Ga–Zn oxide (Ga:Zn = 1:5)", "defect": "an oxygen vacancy", "series": "Oxygen vacancies in amorphous Ga–Zn oxide (Ga:Zn = 1:5), from site to site", "method": "Plane-wave PAW DFT in our DFT code, at the one k-point (¼, ¼, ¼) and at the film's own fixed lattice. r²SCAN found the structures, with the middle of a smooth cutoff at 330 eV in the searches and then at 540 eV. HSE06, DD-PBE0 and HISS are single points at those structures, at 510 eV. DD-PBE0 has 1/ε∞ = 0.288 of exact exchange, by the film's calculated ε∞, and HISS is a double range-separated hybrid. An even number of electrons was relaxed without spin, and then tested for a lower magnetic state in r²SCAN, but in the hybrids only at saddles with a narrow gap. \"HSE06, relaxed\" is no single point, but has each structure converged again in HSE06. At each charge DFT relaxed starting structures about the site, and for a full shell that stayed there a learned potential proposed more. The lowest form at the site was taken, which needn't be the lowest in the cell. Where hops were searched, it then settled, step by step, into any lower minimum that it reaches with its electrons kept, either over less than 0.2 eV or, if that minimum is no hop away, by a way no higher than its lowest hop. Values are for the settled form unless they say otherwise. A vacancy lies at that O site of the perfect film which is left over when all O are matched to those by the least movement, so it can move while trapped electrons stay on some of the same metals. An ionised one often settles at another site, and its main level then includes that move. Annealing, which wasn't done, would let an ionised one find lower sites and the glass close up further about it, and so raise its levels. A hop moves an O or H by over 1.5 Å to another site, or changes what an H is bonded to. It keeps any trapped electrons at every minimum and saddle on its way, and in r²SCAN has a barrier back of at least 0.15 eV. Its barrier is r²SCAN's highest saddle over the start, with no zero-point energy or correction for images. Where it has several, those within 0.1 eV of that one were tested too, and some lower ones, as where its prefactor is large. Its rate adds the waiting time over any of them that lengthens the wait by a quarter or more in some method. An untested one may still be the slowest. A rate is along that one way, and counts no time in any minimum but the start. A hop's end may fall further. A single hop may be undone, so these aren't the activation energies of diffusion. Climbing-image nudged elastic bands (NEBs) ran towards the likeliest neighbouring minima. A saddle was sought at each hump, and any that converged was relaxed down both sides, until saddles, or NEBs with no hump, joined the two ends, or a few rounds had run. The lowest hops found are given, with each sort of end in turn. Rates are from harmonic transition-state theory with quantum modes and no thermal expansion, times Skodje and Truhlar's tunnelling factor for a parabolic barrier. A prefactor is one saddle's rate divided by exp(−barrier/kT), so it includes the zero-point energy, which the barrier leaves out. Every method's rate has r²SCAN's prefactor, in which any other mode within 15 cm⁻¹ of zero counts as 15. The modes are the whole cell's, at the lower cutoff. Structures and charges are r²SCAN's. In, Ga and Zn count as bonded to O within 2.65, 2.35 and 2.5 Å, and to H within 2.45, 2.2 and 2.25. A bond to O is broken or made if it passes that by 0.15 Å on both sides. Coordinates are in Å from the O, the vacant site, the H or the middle of two H.", "film's_making": "The film is modelled by 7 cubic, periodic and stoichiometric cells of 150 atoms, with no surface and no hydrogen of their own. A learned potential cooled each from a melt, at 30 K/ps from 1,900 to 700 K, at no pressure. Most compositions were cooled more slowly, but those like this one then tend to crystallise. 1 more of this film's cells was dropped for beginning to crystallise. r²SCAN relaxed the cells to zero pressure, though a cube keeps a shear stress of about 1 GPa, and aged them: it put a vacancy (neutral, and +2) or a proton at each O, or a hydride beside each metal atom, relaxed, undid that and relaxed again, and kept any form that was over 0.04 eV lower with no O–O or metal–metal bond. A wider search can still find lower ones. A sputtered or ALD film isn't made so, and its structure may differ.", "known_errors": "At 34 sites r²SCAN's search was repeated with twice the effort and another seed. Of their 50 lowest barriers, 37 stayed within 0.05 eV. The rest moved by a median of 24%, and three several-fold, mostly as the defect began in another form. At the full cutoff and with opposite finite differences, 12 hops' r²SCAN prefactors moved by 0.08 of a decade (root mean square; 20%), but the harmonic approximation itself wasn't tested. Converged again in cells eight times as large, in r²SCAN at the lower cutoff, 61 barriers moved by 0.10 eV (root mean square; 12% of their mean), and most where the defect rearranges the film widely. Nine more had saddles whose filled level lay over r²SCAN's conduction edge or within 0.3 eV of it, and at least four of those ionised. Even with their electrons kept at the defect, the nine fell by 25% on average (17% in HSE06 at those structures), and two by over 75%. At the same structures, 31 r²SCAN barriers differed in VASP by 0.05 eV (root mean square; 6%). Against the RPA at the same structures, 36 barriers of defects with H were on average 12% lower in r²SCAN, and 7 to 8% in HSE06 and DD-PBE0, while HISS's scattered by 12%. For 24 of bare vacancies, the root mean square difference was 5% in HSE06 and DD-PBE0, 10% in r²SCAN and 14% in HISS. ", "lab_check": "We found no measured barrier or rate that is known to be this defect's, so these values are unchecked. Models of films' anneals and transistors' drift that were built on like calculations have missed their tests against measurements.", "cell": {"atoms": "Ga12 Zn60 O78", "side_Å": 12.34, "film's_density_g/cm³": 5.27}, "site": "cell 5, site 128 (Zn4), an O that was chosen at random, apart from its cell's others", "charges": [{"charge": "+2", "start": {"vacant_O_site_in_the_perfect_film,_which_isn't_the_chosen_one": {"its_metals_(and_how_many_O_each_has)": "Zn at 1.93 Å (3 O), Zn at 1.94 Å (4 O), Zn at 1.95 Å (4 O), Zn at 2.15 Å (4 O)", "Bader_charge_e": -1.27, "electron's_potential_energy_over_the_mean_at_O_eV": 0.33}}, "search": "16 relaxations at neighbouring places, 48 NEBs and 59 saddles", "hops": [{"hop": "the vacancy moves", "saddles_on_the_way": 5, "at_the_highest": "a rearrangement on the way", "film's_change": {"furthest_move": "O by 2.56 Å", "move_over_0.5_Å": "5 O and 4 Zn", "bonds_broken": "8 Zn–O", "bonds_made": "7 Zn–O"}, "saddle": {"its_unstable_mode_moves_most": "Zn", "moving_O's_metals": "Ga at 1.86 Å (4 O), Zn at 1.95 Å (4 O), Zn at 2.12 Å (4 O)", "atoms_within_3.5_Å_of_the_moving_O_xyz": "O 0.00 0.00 0.00; Ga -0.77 1.08 -1.30; Zn -1.33 -0.85 1.14; Zn 1.54 -1.21 -0.80; Zn 1.43 0.71 2.10; O 2.53 -0.65 0.86; O -2.17 1.36 1.46; O 0.51 1.14 -2.68; O -2.38 0.38 -1.84; O 0.68 -2.81 -1.36; O -1.45 2.84 -1.13; O -1.94 -2.74 0.78", "imaginary_wavenumber_cm⁻¹": 90}, "end": {"metals_about_the_emptied_site": "Zn4"}, "end_over_the_start_eV": {"r²SCAN": 0.48, "HSE06": 0.47, "DD-PBE0": 0.47, "HISS": 0.41, "HSE06, relaxed": 0.47}, "barrier_eV": {"r²SCAN": 0.69, "HSE06": 0.71, "DD-PBE0": 0.73, "HISS": 0.72, "HSE06, relaxed": 0.71}, "barrier's_range_across_methods": {"eV": 0.04, "percent_of_their_mean": 6}, "zero-point_change_eV": -0.02, "rates": {"100 °C": {"prefactor_THz": 9.2, "log10_of_the_rate_per_second": {"r²SCAN": 3.7, "HSE06": 3.4, "DD-PBE0": 3.2, "HISS": 3.2, "HSE06, relaxed": 3.3}, "range_in_decades": 0.5}, "250 °C": {"prefactor_THz": 9.0, "log10_of_the_rate_per_second": {"r²SCAN": 6.3, "HSE06": 6.1, "DD-PBE0": 6.0, "HISS": 6.0, "HSE06, relaxed": 6.1}, "range_in_decades": 0.4}, "400 °C": {"prefactor_THz": 8.9, "log10_of_the_rate_per_second": {"r²SCAN": 7.8, "HSE06": 7.6, "DD-PBE0": 7.5, "HISS": 7.5, "HSE06, relaxed": 7.6}, "range_in_decades": 0.3}}}, {"hop": "the vacancy moves", "saddles_on_the_way": 6, "at_the_highest": "a rearrangement on the way", "film's_change": {"furthest_move": "O by 2.65 Å", "move_over_0.5_Å": "3 O and 5 Zn", "bonds_broken": "10 Zn–O", "bonds_made": "8 Zn–O"}, "saddle": {"its_unstable_mode_moves_most": "O", "moving_O's_metals": "Zn at 1.88 Å (4 O), Zn at 2.05 Å (4 O), Zn at 2.07 Å (4 O)", "atoms_within_3.5_Å_of_the_moving_O_xyz": "O 0.00 0.00 0.00; Zn 1.17 -0.39 -1.41; Zn 0.93 -0.11 1.82; Zn -1.92 -0.05 0.77; Zn -0.75 -2.36 -0.43; Zn 0.02 2.52 -0.32; O -0.98 0.25 2.40; O 0.83 -2.41 -1.63; O 1.15 2.67 1.30; O -2.60 -1.85 0.34; O 1.54 0.75 -2.88; O 3.12 -0.78 -1.02; Zn -0.77 2.28 2.40; O 2.95 0.32 1.72; O -3.38 0.86 -0.07", "imaginary_wavenumber_cm⁻¹": 162}, "end": {"metals_about_the_emptied_site": "Zn4"}, "end_over_the_start_eV": {"r²SCAN": 0.66, "HSE06": 0.7, "DD-PBE0": 0.71, "HISS": 0.67, "HSE06, relaxed": 0.7}, "barrier_eV": {"r²SCAN": 0.83, "HSE06": 0.83, "DD-PBE0": 0.84, "HISS": 0.81, "HSE06, relaxed": 0.83}, "barrier's_range_across_methods": {"eV": 0.02, "percent_of_their_mean": 3}, "zero-point_change_eV": 0.0, "other_saddles_that_slow_it": [{"over_r²SCAN's_highest_eV": {"r²SCAN": -0.09, "HSE06": -0.08, "DD-PBE0": -0.08, "HISS": -0.1}, "imaginary_wavenumber_cm⁻¹": 71, "zero-point_change_eV": 0.02, "prefactor_THz": {"100 °C": 1.6, "250 °C": 1.7, "400 °C": 1.8}}], "rates": {"100 °C": {"prefactor_THz": 5.5, "log10_of_the_rate_per_second": {"r²SCAN": 1.4, "HSE06": 1.3, "DD-PBE0": 1.3, "HISS": 1.7, "HSE06, relaxed": 1.3}, "range_in_decades": 0.4}, "250 °C": {"prefactor_THz": 5.8, "log10_of_the_rate_per_second": {"r²SCAN": 4.6, "HSE06": 4.5, "DD-PBE0": 4.5, "HISS": 4.8, "HSE06, relaxed": 4.5}, "range_in_decades": 0.3}, "400 °C": {"prefactor_THz": 5.9, "log10_of_the_rate_per_second": {"r²SCAN": 6.3, "HSE06": 6.2, "DD-PBE0": 6.2, "HISS": 6.5, "HSE06, relaxed": 6.2}, "range_in_decades": 0.3}}, "notes": ["Its rates count the other saddle given too, while the barrier and the prefactor beside them are those of r²SCAN's highest alone. A height over it is from single points at both saddles, as the search left them, with spin tested only at a narrow gap. Relaxed HSE06 takes HSE06's."]}, {"hop": "the vacancy moves", "saddles_on_the_way": 2, "film's_change": {"furthest_move": "O by 2.84 Å", "move_over_0.5_Å": "3 O and 4 Zn", "bonds_broken": "8 Zn–O", "bonds_made": "6 Zn–O"}, "saddle": {"its_unstable_mode_moves_most": "O", "moving_O's_metals": "Zn at 1.78 Å (2 O), Zn at 1.94 Å (4 O)", "atoms_within_3.5_Å_of_the_moving_O_xyz": "O 0.00 0.00 0.00; Zn -0.58 -0.97 1.37; Zn 0.85 1.71 0.34; Zn 2.67 -0.87 0.83; O -0.12 2.21 1.93; Zn -2.55 1.23 -0.81; O 0.95 -1.71 -2.24; Zn -0.86 -1.20 -2.62; O 0.68 2.64 -1.35; Zn 2.23 -0.28 -2.19; O 1.77 -2.54 0.60; O -2.37 -0.08 -2.19; Ga 1.04 -3.13 -1.01", "imaginary_wavenumber_cm⁻¹": 146}, "end": {"metals_about_the_emptied_site": "Zn4"}, "end_over_the_start_eV": {"r²SCAN": 0.55, "HSE06": 0.54, "DD-PBE0": 0.54, "HISS": 0.51, "HSE06, relaxed": 0.54}, "barrier_eV": {"r²SCAN": 1.21, "HSE06": 1.29, "DD-PBE0": 1.32, "HISS": 1.36, "HSE06, relaxed": 1.29}, "barrier's_range_across_methods": {"eV": 0.16, "percent_of_their_mean": 12}, "zero-point_change_eV": -0.01, "rates": {"100 °C": {"prefactor_THz": 13.0, "log10_of_the_rate_per_second": {"r²SCAN": -3.2, "HSE06": -4.3, "DD-PBE0": -4.7, "HISS": -5.3, "HSE06, relaxed": -4.3}, "range_in_decades": 2.1}, "250 °C": {"prefactor_THz": 13.0, "log10_of_the_rate_per_second": {"r²SCAN": 1.5, "HSE06": 0.7, "DD-PBE0": 0.4, "HISS": 0.0, "HSE06, relaxed": 0.7}, "range_in_decades": 1.5}, "400 °C": {"prefactor_THz": 13.0, "log10_of_the_rate_per_second": {"r²SCAN": 4.1, "HSE06": 3.5, "DD-PBE0": 3.2, "HISS": 2.9, "HSE06, relaxed": 3.5}, "range_in_decades": 1.2}}}], "notes": ["The search also has a saddle that r²SCAN converged from a structure to which HSE06 had carried a higher one."]}, {"charge": "0", "start": {"vacant_O_site_in_the_perfect_film": {"its_metals_(and_how_many_O_each_has)": "Zn at 1.96 Å (4 O), Zn at 1.98 Å (5 O), Zn at 2.02 Å (4 O), Zn at 2.06 Å (4 O)", "Bader_charge_e": -1.28, "electron's_potential_energy_over_the_mean_at_O_eV": 0.18}, "trapped_electrons": {"of_the_highest_filled_level": "Zn with 3 O has 16% (and gains 0.55 e), Zn with 3 O has 12% (and gains 0.37 e), Zn with 3 O has 11% (and gains 0.29 e)", "closest_of_those_metals": "Zn–Zn at 2.76 Å, against 3.41 in the perfect film"}}, "search": "12 relaxations at neighbouring places, 18 NEBs and 16 saddles", "ionising": "It can give electrons to the conduction band. In r²SCAN the lowest such way found has its top 0.38 eV over the start. That is only an upper bound, and has no rate, since the band lies well over its true edge at this k-point.", "hops": "None with a converged saddle and its electrons trapped all the way was found within about 3.5 eV, which doesn't show that there is none."}], "note_on_the_runs": "A run of rough relaxations has up to four, with the time of all and the steps of the longest.", "run_times": ["rough r²SCAN relaxations of a search, in our DFT code, 9 runs (149 atoms): 329 to 708 s each on 4 vCPUs (AMD EPYC, Intel Xeon).", "rough r²SCAN bands, with their saddles and descents, in our DFT code, 23 runs (149 atoms): 174 to 2,390 s each on 8 vCPUs (AMD EPYC, Intel Xeon).", "rough r²SCAN bands, with their saddles and descents, in our DFT code, 43 runs (149 atoms): 118 to 2,485 s each on 4 vCPUs (AMD EPYC, Intel Xeon).", "r²SCAN saddle search and single point, in our DFT code, 5 runs (149 atoms): 364 to 723 s each on 8 vCPUs (Intel Xeon).", "HSE06 saddle search and single point, in our DFT code, 4 runs (149 atoms): 21 to 50 s each on one H100.", "a rough r²SCAN saddle and its descents, in our DFT code (149 atoms): 275 s on 4 vCPUs (AMD EPYC).", "single points in HSE06, DD-PBE0, HISS, with the search for lower states, in our DFT code, 6 runs (149 atoms): 34 to 60 s each on one H100.", "r²SCAN relaxation and single point, in our DFT code, 3 runs (149 atoms): 99 to 184 s each on 8 vCPUs (AMD EPYC, Intel Xeon).", "HSE06 relaxation and single point, in our DFT code, 3 runs (149 atoms): 20 to 31 s each on one H100.", "the whole cell's rough r²SCAN force constants, by finite differences, in our DFT code, 5 runs (149 atoms): 128 to 194 s each on one H100.", "single points in r²SCAN, HSE06, DD-PBE0, HISS, with the search for lower states, in our DFT code, 2 runs (149 atoms): 35 to 50 s each on one H100."]}